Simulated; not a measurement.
{"formula": "Sc3Mg3CuGe2", "space_group": "P-62m", "property": "Bader charges", "method": {"name": "r²SCAN, with Bader's analysis of the density", "program": "our DFT code", "known_error": "In our tests on over 100 crystals, our DFT code's and VASP's mean charges of an element differed by 0.01 e in the median, and by about 0.3 e at most, in perchlorates, where our DFT code's match a calculation with all the electrons."}, "notes": ["A Bader charge is not an oxidation state: in a salt it's usually smaller, and in an alloy it also counts how the atoms share the space.", "Our own script averages the atoms' charges, and gives any maximum of the density on a bond between two like atoms of a non-metal or metalloid to those atoms.", "Electrons between the atoms, as in an electride, count as an atom's unless the density has a maximum there."], "values": {"mean_charges_e": {"Sc": 1.47, "Mg": 1.46, "Cu": -3.49, "Ge": -2.65}, "mean_basin_volumes_Å3": {"Sc": 13.0, "Mg": 6.7, "Cu": 40.0, "Ge": 35.7}}, "structure": {"cell": {"a": 6.979, "c": 4.041}, "sites": [["Sc", "3f", 0.4153, 0, 0], ["Mg", "3g", 0.7558, 0, 0.5], ["Cu", "1a", 0, 0, 0], ["Ge", "2d", "1/3", "2/3", 0.5]], "relaxed_in": "r²SCAN", "starting_structure": "a guess, made by putting other elements into another crystal's structure, and relaxing or resizing it with learned potentials"}, "ground_state": {"method": "r²SCAN", "program": "our DFT code", "energy_above_hull_meV_per_atom": 0, "magnetic_order": "none"}, "run_times": {"this_property": ["Our DFT code, r²SCAN single point with Bader charges (9 atoms, 588 k-points): 28 s on 4 vCPUs (AMD EPYC)."]}}